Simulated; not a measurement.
{"formula": "RaCaOsO6", "space_group": "P312", "property": "orbital make-up of the electronic states", "method": {"name": "r²SCAN, with Löwdin's projections of the states", "program": "our DFT code", "known_error": "In our tests on 61 crystals, our DFT code and VASP agreed within 0.05 eV on a centre and 1 point on a share nine times in ten, but another choice of orbitals often changes a share by 10 to 60% of itself, and typically moves a centre by 0.1 eV, or by 0.3 for an early metal's d and 0.7 for a metal's p."}, "notes": ["Our DFT code projects the states on free atoms' orbitals, made orthogonal by Löwdin's method, and our own script averages over energy, so counts and shares are approximate.", "A shell's centre is the mean energy of the middle 80% of its filled states, over all its element's atoms, and its marks are the means around their 10% and 90% points. Its count includes its share of the bonds, so a formally empty shell has one too.", "What a shell has below the lowest energy that is counted, as in the 2s bands of N, O and F, is left out, so its count can be short.", "Energies are from the valence-band top, and states are counted down to −12 eV. A shell may have gaps between its marks, so its centre is a mean and needn't be a level. Weight in a distant band can pull a mark far out, and the centre too.", "The shares of the highest filled and the lowest empty state are means over any states that are degenerate with them. Those within 0.3 eV can differ, since a flatter band nearby can outweigh that state.", "The rest of the states lies in shells that aren't named, such as most elements' outer s, or in no orbital, as between the atoms. Most metals' empty p shells aren't projected on, so their neighbours' counts and shares take in part of that weight.", "The empty d shells of Ra and Ca are projected on for the shares, and not for the counts.", "The d shells of Ra and Ca are wide enough to take in part of the neighbours' states, so their weight in the filled states can be too high.", "These states are calculated without spin–orbit coupling, which would split Os 5d.", "The remaining notes are on the crystal's structure and ground state.", "Nearly all the compounds of Ra from which the hull is built are copies of like elements' compounds, so a missing competing phase is likelier than usual.", "The gap in r²SCAN is typically 20 to 30% too narrow, by our tests."], "structure": {"cell": {"a": 5.647, "c": 5.593}, "sites": [["Ra", "1a", 0, 0, 0], ["Ca", "1d", "1/3", "2/3", 0.5], ["Os", "1f", "2/3", "1/3", 0.5], ["O", "6l", 0.4094, 0.0572, 0.6914]], "relaxed_in": "r²SCAN", "starting_structure": "a guess, made by putting other elements into another crystal's structure, with its cell estimated from like compounds, by learned potentials and a fit to DFT's volumes"}, "values": {"filled_shells": {"Os 5d": {"electrons_per_atom": 4.6, "centre_eV": -5.39, "lower_mark_eV": -5.7, "upper_mark_eV": -5.2}, "O 2p": {"electrons_per_atom": 4.9, "centre_eV": -1.97, "lower_mark_eV": -5.4, "upper_mark_eV": -0.3}}, "shares_within_0.3_eV_of_the_valence_band_top_percent": {"O 2p": 96, "Ra 6d": 1, "Ca 3d": 1, "the rest": 2}, "shares_within_0.3_eV_of_the_conduction_band_bottom_percent": {"Os 5d": 44, "O 2p": 43, "Ra 6d": 6, "Ca 3d": 2, "the rest": 4}, "shares_of_the_highest_filled_state_percent": {"O 2p": 96, "the rest": 4}, "shares_of_the_lowest_empty_state_percent": {"Os 5d": 46, "O 2p": 38, "Ra 6d": 10, "Ca 3d": 2, "the rest": 4}}, "ground_state": {"method": "r²SCAN", "program": "our DFT code", "energy_above_hull_meV_per_atom": 20, "magnetic_order": "none"}, "run_times": {"this_property": ["Our DFT code, r²SCAN single point with density of states, 2 runs (9 atoms, 5×5×5 k-mesh, 1,440-point k-mesh for the density of states): 13 to 32 s each on 16 vCPUs.", "Of these, the runs added for the analysis of the shells (methods run: r²SCAN) used 3.5 vCPU-minutes.", "Of these, the runs added for the analysis of the band edges (methods run: r²SCAN) used 8.5 vCPU-minutes.", "A calculation may also rest on runs that weren't added for it."]}}